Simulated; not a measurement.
{"title": "Ordered monolayers of R–SO₃H (R = phenyl) on bare rutile TiO₂(110)", "method": "Plane-wave PAW DFT in VASP 6.6.1, at 0 K with no vibrations. rev-vdW-DF2 relaxed the structures, and r²SCAN+rVV10, optB88-vdW and BEEF-vdW are single points on those. The three vdW-DFs use VASP's recommended PAW datasets at 500 eV, and r²SCAN+rVV10 harder ones at 600 eV. The single points have real-space projectors, a dipole correction and on a metal a finer mesh of k-points than the relaxations. Smearing is Gaussian, of 0.15 eV on a metal and otherwise 0.03, and energies are extrapolated to none. At each density, rigid molecules with extended chains were packed from random starts, the learned potential PET-MAD-S with D3 relaxed and varied the best of those, and DFT relaxed the lowest few. The free molecule is the lowest of up to four conformers, with its chain extended. A second search on the potential began from the lowest arrangements of the heads and their protons that it had found with ethyl tails.", "known_errors": "This kind of calculation missed our marks against measured monolayers, each of which was compared at its measured density, or else at the one with the lowest energy per molecule. For 33 layers the change of work function was off by 0.5 to 0.6 eV (69 to 87%, by the functional), mostly too negative, which is about as poor as guessing one value. Only 8 of those were measured from a clean face, and there rev-vdW-DF2 was off by 0.4 eV (56%). The tilts of 22 were off by 23° (109%), mostly too large. The thicknesses of 13 were off by 18%, and the densities of 18 by 19%, both mostly too small. The energies are unchecked. A second, harder search of 55 random layers found a packing over 0.1 eV lower for 3 of them, by up to 0.3 eV (16%). It moved their changes of work function, which depend strongly on the packing, by about 0.14 eV (12%) on average, and by up to 1.6 eV. Finer k-points moved 16 layers' energies by at most 0.02 eV (0.3% on average). The layer is a perfect crystal with at most three molecules in its cell, on a flat face. So small a cell can space the heads unevenly, which overstates a layer's crowding. A real layer has disordered chains, domains and pinholes, and may rebuild the face, as thiolates do on Cu, Ag and Au by binding adatoms. The search started from the stated form of the head, with acidic protons free to move, so another form may be lower. No barrier to forming the layer, or to its falling apart, was calculated. The energies leave out the entropy that a gas loses on binding, and any solvent, so they don't by themselves say which density forms. ", "face": {"name": "bare rutile TiO₂(110)", "made": "The slab was cut from the bulk crystal, with 3 trilayers, of which the lowest is held. Its back has split water, which stands in for the crystal below. It keeps the lattice constants of r²SCAN+rVV10, and was relaxed again in each layer's own cell.", "caveat": "Binding on this face swings with the number of layers. On the bare slab, split water is bound about 0.1 eV (8%) more strongly than the mean for six and seven layers, and NH₃ within 2% of it. The slab's highest filled level lies in its lower half, about 0.3 eV inside the upper half's gap."}, "molecule": {"formula": "C₆H₆O₃S", "smiles": "OS(=O)(=O)c1ccccc1", "R": "phenyl"}, "equation": "R–SO₃H → RSO₃* + H*", "notation": "* marks what is on the face, and a negative energy is downhill from the clean face and the gas. The H* is on one of the face's anions. A tilt is from the face's normal, and the thickness runs from the clean face's highest atom to each molecule's highest, both other than H, and is averaged over the cell's molecules. The change of work function is that of the vacuum level over the face, against that under the slab. It leaves out band bending.", "layers": [{"molecules_per_nm²": 5.23, "area_per_molecule_Å²": 19.1, "molecules_in_the_cell": 2, "k_points": "3×3", "energy_of_the_equation_per_molecule_eV": {"rev-vdW-DF2": -1.68, "r²SCAN+rVV10": -1.88, "optB88-vdW": -1.96, "BEEF-vdW": -1.34}, "energy_per_area_in_rev-vdW-DF2_eV_per_nm²": -8.8, "change_of_work_function_eV": {"rev-vdW-DF2": -0.47, "r²SCAN+rVV10": -0.45, "optB88-vdW": -0.47, "BEEF-vdW": -0.4}, "tilt_of_each_tail_degrees": [57, 49], "thickness_Å": 6.5, "each_molecule's_bonds_to_the_face_Å": ["none", "O–Ti 2.10, O–Ti 2.12"], "packings_relaxed_with_the_potential": 473, "DFT's_other_packings_above_it_eV_per_molecule": [0.03, 0.14], "notes_on_the_results": {"doubts": ["Not every molecule has a bond to the face, going by distances.", "Protons moved as it relaxed. In each cell the molecules have given 1 to the face, where by the equation they give 2. The values are of the relaxed structure."]}}, {"molecules_per_nm²": 3.49, "area_per_molecule_Å²": 28.7, "molecules_in_the_cell": 2, "k_points": "2×3", "energy_of_the_equation_per_molecule_eV": {"rev-vdW-DF2": -2.15, "r²SCAN+rVV10": -2.44, "optB88-vdW": -2.44, "BEEF-vdW": -1.61}, "energy_per_area_in_rev-vdW-DF2_eV_per_nm²": -7.5, "change_of_work_function_eV": {"rev-vdW-DF2": -1.33, "r²SCAN+rVV10": -1.3, "optB88-vdW": -1.33, "BEEF-vdW": -1.21}, "tilt_of_each_tail_degrees": [36, 40], "thickness_Å": 5.3, "each_molecule's_bonds_to_the_face_Å": ["O–Ti 2.09, O–Ti 2.11", "O–Ti 1.94"], "packings_relaxed_with_the_potential": 462, "DFT's_other_packings_above_it_eV_per_molecule": [0.01, 0.03]}, {"molecules_per_nm²": 2.61, "area_per_molecule_Å²": 38.3, "molecules_in_the_cell": 1, "k_points": "3×3", "energy_of_the_equation_per_molecule_eV": {"rev-vdW-DF2": -2.44, "r²SCAN+rVV10": -2.75, "optB88-vdW": -2.73, "BEEF-vdW": -1.91}, "energy_per_area_in_rev-vdW-DF2_eV_per_nm²": -6.4, "change_of_work_function_eV": {"rev-vdW-DF2": -1.19, "r²SCAN+rVV10": -1.19, "optB88-vdW": -1.19, "BEEF-vdW": -1.1}, "tilt_of_each_tail_degrees": [52], "thickness_Å": 4.4, "each_molecule's_bonds_to_the_face_Å": ["O–Ti 2.09, O–Ti 2.11"], "packings_relaxed_with_the_potential": 216, "DFT's_other_packings_above_it_eV_per_molecule": [0.06, 0.06]}], "between_the_densities": {"molecules_per_nm²_with_the_lowest_energy_per_molecule": {"rev-vdW-DF2": 2.61, "r²SCAN+rVV10": 2.61, "optB88-vdW": 2.61, "BEEF-vdW": 2.61}, "one_density_is_within_0.05_eV_of_the_lowest_in_every_method": true, "energy_of_each_added_molecule_eV": {"from 2.61 to 3.49 per nm²": {"rev-vdW-DF2": -1.3, "r²SCAN+rVV10": -1.5, "optB88-vdW": -1.6, "BEEF-vdW": -0.7}, "from 3.49 to 5.23 per nm²": {"rev-vdW-DF2": -0.8, "r²SCAN+rVV10": -0.8, "optB88-vdW": -1.0, "BEEF-vdW": -0.8}}, "note": "An added molecule's energy is a small difference between two layers, which magnifies their errors several times."}, "structure_of_one_layer": {"molecules_per_nm²": 3.49, "cell_Å": [[7.142, 5.23, 0.0], [-3.83, 5.23, 0.0], [0.0, 0.0, 36.0]], "atoms_Å": ["O 3.42 10.30 1.39 held", "H -3.14 5.73 1.00 held", "O -1.92 2.62 2.00 held", "H 4.75 8.48 1.43 held", "Ti 0.00 0.00 3.27 held", "Ti -0.72 3.49 3.27 held", "O 0.44 1.90 3.27 held", "O -1.89 5.08 3.27 held", "O -1.92 2.62 4.54 held", "O -3.80 5.23 5.30", "Ti -1.90 2.61 6.58", "Ti -2.60 6.11 6.59", "O -1.46 4.50 6.55", "O 0.04 2.46 6.55", "O -3.81 5.23 7.86", "O -1.88 2.63 8.54", "Ti -3.82 5.24 9.76", "Ti -0.67 3.51 9.96", "O 0.45 1.89 9.90", "O -1.89 5.08 9.90", "O -1.94 2.58 11.12", "O -1.35 6.81 1.39 held", "H -0.76 7.48 1.00 held", "O 0.47 4.36 2.00 held", "H -0.01 5.00 1.43 held", "Ti 2.38 1.74 3.27 held", "Ti 1.66 5.23 3.27 held", "O 2.82 3.64 3.27 held", "O 0.49 6.82 3.27 held", "O 0.47 4.36 4.54 held", "O -1.43 6.97 5.32", "Ti 0.48 4.35 6.62", "Ti -0.26 7.82 6.58", "O 0.92 6.25 6.55", "O 2.42 4.20 6.55", "O -1.43 6.96 7.89", "O 0.47 4.36 8.56", "Ti -1.42 6.96 9.96", "Ti 1.62 5.18 9.94", "O 2.84 3.64 9.89", "O 0.51 6.83 9.88", "O 0.48 4.34 11.09", "O 1.03 8.56 1.39 held", "H 1.62 9.22 1.00 held", "O 2.85 6.10 2.00 held", "H 2.37 6.74 1.43 held", "Ti 4.76 3.49 3.27 held", "Ti 4.04 6.97 3.27 held", "O 5.20 5.38 3.27 held", "O 2.87 8.56 3.27 held", "O 2.85 6.10 4.54 held", "O 0.94 8.71 5.30", "Ti 2.85 6.09 6.58", "Ti 2.14 9.58 6.48", "O 3.30 7.99 6.55", "O 4.80 5.94 6.55", "O 0.95 8.71 7.85", "O 2.84 6.08 8.53", "Ti 0.94 8.72 9.74", "Ti 4.05 6.96 9.68", "O 5.20 5.40 9.74", "O 2.89 8.57 9.80", "O 2.88 6.13 11.11", "O 1.09 8.92 11.83", "S 2.30 9.36 12.59", "O 3.17 8.25 12.98", "O 3.06 10.41 11.83", "C 1.70 10.15 14.04", "C 2.61 10.43 15.06", "C 2.16 11.12 16.19", "C 0.82 11.52 16.27", "C -0.08 11.23 15.24", "C 0.36 10.53 14.11", "H 3.66 10.12 14.96", "H 2.86 11.35 16.99", "H 0.48 12.08 17.15", "H -1.12 11.55 15.30", "H -0.33 10.29 13.31", "O -1.37 6.96 11.90", "S -0.83 6.30 13.18", "O -1.46 5.00 13.37", "O 0.62 6.34 13.23", "C -1.44 7.38 14.45", "C -2.64 8.08 14.29", "C -3.13 8.83 15.36", "C -2.44 8.86 16.57", "C -1.23 8.17 16.72", "C -0.73 7.42 15.65", "H -3.17 8.07 13.34", "H -4.07 9.37 15.23", "H -2.83 9.45 17.41", "H -0.68 8.21 17.66", "H 0.21 6.88 15.74", "H 2.60 6.64 11.91", "H -2.37 2.92 11.95"]}, "run_times": ["rev-vdW-DF2 relaxation of a molecule in VASP, with the learned potential PET-MAD-S choosing the steps (16 atoms): 421 s on 32 vCPUs (Intel Xeon).", "single points of a molecule in VASP, in rev-vdW-DF2, optB88-vdW, BEEF-vdW (16 atoms): 269 s on 32 vCPUs (AMD EPYC).", "single points of a molecule in VASP, in r²SCAN+rVV10 (16 atoms): 225 s on 32 vCPUs (AMD EPYC).", "search over packings with the learned potential PET-MAD-S and D3, 12 runs (66 to 95 atoms): 636 to 1,567 s each on 32 vCPUs (AMD EPYC, Intel Xeon).", "rev-vdW-DF2 relaxation in VASP, with the learned potential PET-MAD-S choosing the steps, 12 runs (58 to 95 atoms): 370 to 1,534 s each on 32 vCPUs (AMD EPYC, Intel Xeon).", "rev-vdW-DF2 relaxation in VASP, with the learned potential PET-MAD-S choosing the steps, 4 runs (42 atoms): 672 to 1,037 s each on 16 vCPUs (AMD EPYC, Intel Xeon).", "single points in VASP, in rev-vdW-DF2, optB88-vdW, BEEF-vdW, 4 runs (58 to 95 atoms): 343 to 577 s each on 32 vCPUs (AMD EPYC, Intel Xeon).", "single points in VASP, in r²SCAN+rVV10, 5 runs (42 to 95 atoms): 682 to 1,379 s each on 32 vCPUs (AMD EPYC, Intel Xeon).", "single points in VASP, in rev-vdW-DF2, with spin, 3 runs (58 to 95 atoms): 350 to 515 s each on 32 vCPUs (AMD EPYC).", "single points in VASP, in rev-vdW-DF2, optB88-vdW, BEEF-vdW (42 atoms): 516 s on 16 vCPUs (AMD EPYC).", "search over packings with the learned potential PET-MAD-S and D3, 6 runs (54 to 58 atoms): 268 to 354 s each on 16 vCPUs (AMD EPYC, Intel Xeon)."]}